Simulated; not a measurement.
{"material": "P-6m2 MoC(11-20) on Pcca BiGaO₃(001)", "family": "metals on semiconductors and insulators", "design": {"substrate": "BiGaO3", "film": "MoC", "fit": 1}, "method": "One abrupt interface between two stoichiometric slabs in vacuum, at 0 K, with the film strained to the substrate. Indices are on the axes of each space group's standard setting. Each crystal was relaxed beforehand in r²SCAN+rVV10 in VASP. The learned potential PET-MAD ranked its faces and endings, and with D3 chose the arrangement, and but for magnetic metals and some other magnets set the film's thinning and inner displacements and each slab's far face, which DFT holds as they are. r²SCAN+rVV10 in our DFT code (PAW, 480 eV, dipole correction) relaxed up to 6 Å on each side of the interface, and the same atoms of each slab alone, for up to three pairs of endings. The values are those of the pair with the highest work of separation less the cost of its two cuts, which is the potential's less what the bare slabs gain in DFT. Band edges are those of the unstrained bulk crystals in HSE06, plus any spin–orbit shift from r²SCAN in VASP, lined up by the atoms' potentials in each slab's middle, and followed to the interface along any field there.", "check_against_measurements": {"summary": "The barriers were compared with published measurements on 249 pairs, whatever face was measured and with a pair's two barriers related by its measured gap, and were 0.45 eV off for electrons and 0.53 for holes (root mean square), with the largest misses on wide gaps. Their differences between two substrates under one metal beat predicting none, though for electrons only narrowly without the gaps of over 5 eV, but those between two metals on one substrate didn't: they were 0.44 eV off against 0.38, though 70% of those measured at 0.2 eV or more had the right sign. The works were compared with those of 62 pairs, mostly from liquid drops on ceramics or glass and then raised by 28% (the median by which the solid metals' calculated surface energies exceed their liquids' measured surface tensions), and were 0.76 J/m² too high on average, most of all on nitrides, SiC and diamond, and their differences were worse than predicting none (1.04 against 0.54 J/m²). The dipole is unchecked. Where two metals' barriers were calculated to differ by 0.65 eV or more, the measured difference was typically a third of that, so a ranking of metals is the calculation's, and may not hold in real contacts. The 25 electron barriers that were calculated at 0.6 eV or less, with 1.5 eV or more for holes, were 0.5 eV too low on average. About a fifth of the library was added after this comparison: most of its magnets, ordered alloys and semimetals, every crystal of over 24 atoms, and those with Pr, Nd or a noble gas. Eleven electron barriers with those metals, seven of them Cr's, were then 0.77 eV off, or 0.43 without Cr on BN, which was 2.2 eV too low. Three more were stopped unfinished.", "properties": {"electron barrier": {"bar": "missed, with an error in a change of substrate of 0.63 eV, against a bar of 0.40 and 1.31 for predicting no change", "least_change_taken_as_resolved": "0.65 eV"}, "hole barrier": {"bar": "missed, with an error in a change of substrate of 0.80 eV, against a bar of 0.40 and 1.71 for predicting no change", "least_change_taken_as_resolved": "0.8 eV"}}, "failed": {"a barrier's change between two metals on one substrate": "an error of 0.44 eV, against a bar of 0.40 and 0.38 for predicting no change", "work of separation": "an error in a change of 1.04 J/m², against a bar of 0.45 and 0.54 for predicting no change"}}, "known_limit": "Against measurements of liquid metals on crystals with a gap, this method's works of separation did worse than predicting no change. They are those of ideal, clean faces, and can be many times the measured ones, above all on diamond, SiC and nitrides.", "warnings": ["Nothing tests how far the two crystals would react in time, or whether this interface could be grown. Other faces, endings or oxygen contents can give very different values."], "caution": "Some of these results are doubtful; see the notes after them.", "substrate": {"formula": "BiGaO3", "space_group": "Pcca", "lattice_lengths_A": [5.413, 5.143, 9.878], "face": "(001)", "cells_in_the_ending": 1, "outer_planes_before_relaxing": "O, BiGa at 1.2 Å, O₂ at 2.0 Å, O₂ at 3.0 Å (the cut goes through a plane of O₂, and leaves it partly filled, with O)", "on_the_relaxed_bare_face": "each element's outermost atom lies at a depth of 0.0 Å for O, 1.0 Å for Bi and 1.3 Å for Ga", "hse06_gap_eV": 2.94, "r2scan_rvv10_gap_without_spin_orbit_coupling_eV": 2.34, "spin_orbit_coupling_included": true, "bare_ionisation_energy_eV": 7.14, "bare_electron_affinity_eV": 4.2}, "film": {"formula": "MoC", "space_group": "P-6m2", "lattice_lengths_A": [2.909, 2.909, 2.82], "face": "(11-20)", "cells_in_the_ending": 1, "outer_planes_before_relaxing": "MoC, MoC at 1.5 Å, MoC at 2.9 Å", "on_the_relaxed_bare_face": "each element's outermost atom lies at a depth of 0.0 Å for Mo and 0.1 Å for C", "note": "The lattice lengths are the unstrained crystal's, and the bare levels the strained film's.", "bare_work_function_eV": 4.33}, "fit": "2 cells of MoC(11-20) on 1 of BiGaO₃(001), with [1-100] along [010], in 27.8 Å² and 72 atoms; the film is strained by +2.1% and −4.0% in the plane and +0.4% along its normal", "values": {"electron_barrier_eV": 0.77, "hole_barrier_eV": 2.17, "work_of_separation_J_per_m2": 2.21, "shortest_distance_across_A": 2.01, "interface_dipole_eV": -0.64}, "standard_errors": {}, "definitions": {"electron_barrier_eV": "The substrate's conduction edge less the Fermi level.", "hole_barrier_eV": "The Fermi level less the substrate's valence edge.", "work_of_separation_J_per_m2": "The energy to part the interface into two relaxed slabs, with the film still strained.", "shortest_distance_across_A": "The shortest distance between an atom of the substrate and one of the film.", "interface_dipole_eV": "How far joining raises the film's levels against the substrate's, from where a common vacuum level puts them."}, "search": ["the learned potential PET-MAD, with D3's dispersion, relaxed 32 placings, and has a work of separation of 2.19 J/m² for this one", "BiGaO₃ ends, before relaxing and in one cell of its face, in O, BiGa at 1.2 Å, O₂ at 2.0 Å, O₂ at 3.0 Å (the cut goes through a plane of O₂, and leaves it partly filled, with O)", "MoC ends, before relaxing and in one cell of its face, in MoC, MoC at 1.5 Å, MoC at 2.9 Å"], "other_endings": [], "bonding": "shortest distance across 2.01 Å (Mo–O, the film's atom first); contacts within 1.17 times their covalent radii and 0.7 Å of both atoms' shortest: Mo–O 7.2 per nm² at 2.01–2.04 Å", "structure": {"cell_A": [[5.143, 0.0, 0.0], [0.0, 5.413, 0.0], [0.0, 0.0, 44.8]], "symbols": "O Ga Bi O O O O Bi Ga O O Ga Bi O O O O Bi Ga O O Ga Bi O O O O Bi Ga O O Ga Bi O O O O Bi Ga O Mo C Mo C Mo C Mo C Mo C Mo C Mo C Mo C Mo C Mo C Mo C Mo C Mo C Mo C Mo C Mo C", "substrate_atoms": 40, "positions_from_the_learned_potential_A": [[3.4, 3.03, 7.01], [2.71, 2.04, 8.35], [4.87, 4.15, 8.02], [0.92, 2.18, 8.66], [3.63, 0.54, 8.94], [3.62, 3.26, 9.63], [0.88, 4.85, 10.13], [5.06, 1.34, 10.43], [2.45, 4.16, 10.78], [1.88, 2.68, 11.79], [3.31, 5.4, 11.85], [2.57, 1.35, 12.9], [0.0, 4.06, 13.17], [1.19, 0.51, 13.79], [3.96, 2.19, 13.79], [3.96, 4.9, 14.8], [1.19, 3.22, 14.8], [0.0, 1.35, 15.42], [2.57, 4.06, 15.68], [3.29, 2.71, 16.76], [1.85, 0.0, 16.76], [2.57, 1.35, 17.84], [0.0, 4.06, 18.11], [1.19, 2.19, 18.73], [3.96, 0.51, 18.73], [3.96, 3.22, 19.74], [1.19, 4.9, 19.74], [0.0, 1.35, 20.36], [2.57, 4.06, 20.62], [1.83, 2.68, 21.67], [3.21, 5.39, 21.76], [2.67, 1.46, 22.8], [0.16, 4.19, 23.0], [1.63, 0.53, 24.05], [4.27, 2.25, 23.34], [4.24, 4.94, 24.73], [1.47, 3.3, 24.46], [0.07, 1.6, 25.33], [2.5, 4.64, 25.28], [2.96, 1.83, 26.36], [4.88, 0.44, 37.79], [3.4, 1.79, 37.68], [2.4, 0.44, 36.44], [0.71, 1.79, 36.43], [4.96, 0.44, 34.98], [3.24, 1.79, 34.97], [2.38, 0.44, 33.52], [0.67, 1.79, 33.52], [4.95, 0.44, 32.06], [3.24, 1.79, 32.05], [2.38, 0.44, 30.6], [0.68, 1.79, 30.61], [4.96, 0.44, 29.15], [3.25, 1.79, 29.15], [2.31, 0.44, 27.7], [0.72, 1.78, 27.82], [4.88, 3.15, 37.79], [3.4, 4.5, 37.68], [2.4, 3.15, 36.44], [0.71, 4.5, 36.43], [4.96, 3.15, 34.98], [3.24, 4.5, 34.97], [2.38, 3.15, 33.52], [0.67, 4.5, 33.52], [4.95, 3.15, 32.06], [3.25, 4.5, 32.06], [2.39, 3.15, 30.6], [0.68, 4.5, 30.61], [4.97, 3.15, 29.14], [3.24, 4.5, 29.1], [2.32, 3.14, 27.72], [0.79, 4.49, 27.89]], "relaxed_positions_A": [[3.4, 3.03, 7.01], [2.71, 2.04, 8.35], [4.87, 4.15, 8.02], [0.92, 2.18, 8.66], [3.63, 0.54, 8.94], [3.62, 3.26, 9.63], [0.88, 4.85, 10.13], [5.06, 1.34, 10.43], [2.45, 4.16, 10.78], [1.88, 2.68, 11.79], [3.31, 5.4, 11.85], [2.57, 1.35, 12.9], [0.0, 4.06, 13.17], [1.19, 0.51, 13.79], [3.96, 2.19, 13.79], [3.96, 4.9, 14.8], [1.19, 3.22, 14.8], [0.0, 1.35, 15.42], [2.57, 4.06, 15.68], [3.29, 2.71, 16.76], [1.85, 0.0, 16.76], [2.57, 1.35, 17.84], [0.0, 4.06, 18.11], [1.19, 2.19, 18.73], [3.96, 0.51, 18.73], [3.96, 3.22, 19.74], [1.19, 4.9, 19.74], [0.0, 1.35, 20.36], [2.57, 4.06, 20.62], [1.83, 2.66, 21.65], [3.2, 5.39, 21.76], [2.66, 1.46, 22.81], [0.18, 4.18, 22.99], [1.63, 0.5, 24.06], [4.27, 2.24, 23.34], [4.25, 4.95, 24.69], [1.5, 3.25, 24.4], [0.04, 1.59, 25.31], [2.51, 4.59, 25.28], [3.01, 1.84, 26.41], [4.85, 0.46, 37.82], [3.37, 1.81, 37.71], [2.38, 0.46, 36.46], [0.68, 1.81, 36.46], [4.93, 0.46, 35.0], [3.21, 1.81, 34.99], [2.35, 0.46, 33.54], [0.64, 1.81, 33.54], [4.92, 0.46, 32.09], [3.22, 1.82, 32.1], [2.36, 0.46, 30.63], [0.66, 1.82, 30.64], [4.96, 0.46, 29.17], [3.24, 1.82, 29.21], [2.33, 0.45, 27.75], [0.78, 1.81, 27.92], [4.85, 3.17, 37.82], [3.37, 4.52, 37.71], [2.38, 3.17, 36.46], [0.68, 4.52, 36.46], [4.93, 3.17, 35.0], [3.21, 4.52, 34.99], [2.35, 3.17, 33.54], [0.64, 4.52, 33.54], [4.92, 3.17, 32.09], [3.22, 4.52, 32.09], [2.36, 3.17, 30.63], [0.65, 4.52, 30.64], [4.96, 3.17, 29.17], [3.23, 4.52, 29.14], [2.34, 3.18, 27.75], [0.79, 4.53, 27.87]], "largest_force_eV_per_A": 0.054}, "notes_on_the_results": {"warnings": ["BiGaO₃'s bare levels, and so the dipole, are those of its partly filled plane, and may be far from a real surface's. So may the line-up, where the crystals hardly bond.", "The joined cell has rearranged, moving an atom of O in BiGaO₃ by 2.2 Å, and another search could end elsewhere.", "The crystals have begun to react or mix, and the values include that. These atoms have lost at least half of their shortest bonds to their own crystal, and are bonded to the other: 1 O of BiGaO₃ (from Ga to Mo)."]}, "run_times": ["structure search with the learned potential PET-MAD and D3 (72 atoms): 178 s on 16 vCPUs (AMD EPYC).", "r²SCAN+rVV10 potentials and edges of a bulk crystal in our DFT code (20 atoms): 7 s on 16 vCPUs (AMD EPYC).", "HSE06 band edges of a bulk crystal in our DFT code (20 atoms): 26 s on 60 vCPUs (AMD EPYC).", "r²SCAN+rVV10 relaxation of a slab in our DFT code, 3 runs (32 to 72 atoms): 44 to 475 s each on 16 vCPUs (AMD EPYC, Intel Xeon).", "r²SCAN+rVV10 single point of a slab in our DFT code, 3 runs (32 to 72 atoms): 28 to 86 s each on 16 vCPUs (AMD EPYC, Intel Xeon)."]}